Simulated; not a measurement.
{"series": "Ru clusters on bare RuAl(110)", "what_changes": "the number of atoms", "about": "These values are gathered from the members' own records, and the series may have further members that aren't given here. A pair of members is compared in the methods that have both. The methods disagree on it if two put it in opposite orders, each by more than any stated margin, and it's otherwise too close to tell if one is within that margin. Signs are counted likewise. A percentage is null where the mean size is within the margin. Agreement between methods doesn't show that they're right.", "quantities": [{"quantity": "binding of the last atom, against a lone adatom, in eV", "methods_and_checks": ["Slab DFT in our DFT code, on the lowest flat and heaped clusters that a search with learned potentials and DFT found. Each semilocal method relaxed those, and any hybrid's or VASP's values are single points. A positive binding is a gain. One that breaks or much stretches a bond of the slab counts as reacted, and is used only where no other was found, or where most clusters react. A cluster is heaped if an atom sits on top of others, or stands over 1.2 Å above one and clearly further from the slab, so an upright one counts. Any other is called flat, and can be tilted, puckered or even three-dimensional. Either may be a saddle. This method missed our own marks against measurements. In r²SCAN+rVV10, dimers' binding on metals had a median error of 47% (0.09 eV; always guessing the measured median gives 34%), too strong in 6 of 14, with the right sign in 10 of 11 changes over 0.1 eV. Lone atoms' binding, nearly all on metals, had a median error of 26% (0.53 eV; always guessing the measured median gives 15%), too strong in 21 of 26, with the right sign in 48 of 62 changes over 0.1 eV. Whether the flat cluster of six is the lower gave the observed wetting in 50 of 59 pairs, and wrongly said 'wets' in 9 and 'does not wet' in 0, while guessing that metals alone are wetted gets 50. No nitride, silica or passivated face was among these. The search can miss a form's lowest cluster, and the slab, its mesh or a sheet's cell can be too small. A search of twice the effort from another seed, on 25 random pairs whose surface mostly stays intact, ended over 0.1 eV lower for 8 of 129 structures and as much higher for 1 (by at most 1.2 eV, or 11% of that one's binding against free atoms). It found 6 forms that the first hadn't, and missed 3. With a denser mesh (and a metal one layer thicker) or a wider sheet, the binding per atom of 12 clusters of four against free atoms moved by at most 0.09 eV (2%). Heaped less flat moved by at most 0.11 eV (10% of its mean size), but for one case whose new search missed the lowest heap, by 2.0 eV."], "members": [{"member": "2 atoms", "note": "Its own record lists doubts."}, {"member": "3 atoms", "note": "Its own record lists doubts.", "PBEsol": 0.45, "RPBE": 0.4}, {"member": "4 atoms", "note": "Its own record lists doubts.", "PBEsol": 1.01, "r²SCAN+rVV10": 1.22, "RPBE": 1.03}, {"member": "5 atoms", "note": "Its own record lists doubts.", "PBEsol": 0.52}, {"member": "6 atoms", "note": "Its own record lists doubts.", "PBEsol": 0.82, "RPBE": 0.64}]}, {"quantity": "energy per atom over the bulk metal, in eV", "methods_and_checks": ["Slab DFT in our DFT code, on the lowest flat and heaped clusters that a search with learned potentials and DFT found. Each semilocal method relaxed those, and any hybrid's or VASP's values are single points. A positive binding is a gain. One that breaks or much stretches a bond of the slab counts as reacted, and is used only where no other was found, or where most clusters react. A cluster is heaped if an atom sits on top of others, or stands over 1.2 Å above one and clearly further from the slab, so an upright one counts. Any other is called flat, and can be tilted, puckered or even three-dimensional. Either may be a saddle. This method missed our own marks against measurements. In r²SCAN+rVV10, dimers' binding on metals had a median error of 47% (0.09 eV; always guessing the measured median gives 34%), too strong in 6 of 14, with the right sign in 10 of 11 changes over 0.1 eV. Lone atoms' binding, nearly all on metals, had a median error of 26% (0.53 eV; always guessing the measured median gives 15%), too strong in 21 of 26, with the right sign in 48 of 62 changes over 0.1 eV. Whether the flat cluster of six is the lower gave the observed wetting in 50 of 59 pairs, and wrongly said 'wets' in 9 and 'does not wet' in 0, while guessing that metals alone are wetted gets 50. No nitride, silica or passivated face was among these. The search can miss a form's lowest cluster, and the slab, its mesh or a sheet's cell can be too small. A search of twice the effort from another seed, on 25 random pairs whose surface mostly stays intact, ended over 0.1 eV lower for 8 of 129 structures and as much higher for 1 (by at most 1.2 eV, or 11% of that one's binding against free atoms). It found 6 forms that the first hadn't, and missed 3. With a denser mesh (and a metal one layer thicker) or a wider sheet, the binding per atom of 12 clusters of four against free atoms moved by at most 0.09 eV (2%). Heaped less flat moved by at most 0.11 eV (10% of its mean size), but for one case whose new search missed the lowest heap, by 2.0 eV."], "members": [{"member": "2 atoms", "note": "Its own record lists doubts.", "PBEsol": 1.49, "r²SCAN+rVV10": 1.41, "RPBE": 1.2}, {"member": "3 atoms", "note": "Its own record lists doubts.", "PBEsol": 1.39, "r²SCAN+rVV10": 1.36, "RPBE": 1.14}, {"member": "4 atoms", "note": "Its own record lists doubts.", "PBEsol": 1.2, "r²SCAN+rVV10": 1.11, "RPBE": 0.95}, {"member": "5 atoms", "note": "Its own record lists doubts.", "PBEsol": 1.18, "r²SCAN+rVV10": 1.12, "RPBE": 0.96}, {"member": "6 atoms", "note": "Its own record lists doubts.", "PBEsol": 1.13, "r²SCAN+rVV10": 1.1, "RPBE": 0.93}], "agreement": {"margin": 0.04, "all methods": {"on_each_member's_sign": {"agree": 5, "disagree": 0}, "on_each_pair's_order": {"agree": 7, "disagree": 0, "too_close_to_tell": 3}}, "r²SCAN+rVV10 against PBEsol": {"on_each_member's_sign": {"agree": 5, "disagree": 0}, "on_each_pair's_order": {"agree": 7, "disagree": 0, "too_close_to_tell": 3}, "mean_difference": -0.058, "mean_absolute_difference_as_percent_of_the_mean_size": 4.5, "mean_absolute_difference_in_changes_between_members_as_percent_of_their_mean_size": 18.3}, "RPBE against PBEsol": {"on_each_member's_sign": {"agree": 5, "disagree": 0}, "on_each_pair's_order": {"agree": 7, "disagree": 0, "too_close_to_tell": 3}, "mean_difference": -0.242, "mean_absolute_difference_as_percent_of_the_mean_size": 18.9, "mean_absolute_difference_in_changes_between_members_as_percent_of_their_mean_size": 22.6}}}, {"quantity": "heaped less flat, for the whole cluster (positive if flat is lower), in eV", "methods_and_checks": ["Slab DFT in our DFT code, on the lowest flat and heaped clusters that a search with learned potentials and DFT found. Each semilocal method relaxed those, and any hybrid's or VASP's values are single points. A positive binding is a gain. One that breaks or much stretches a bond of the slab counts as reacted, and is used only where no other was found, or where most clusters react. A cluster is heaped if an atom sits on top of others, or stands over 1.2 Å above one and clearly further from the slab, so an upright one counts. Any other is called flat, and can be tilted, puckered or even three-dimensional. Either may be a saddle. This method missed our own marks against measurements. In r²SCAN+rVV10, dimers' binding on metals had a median error of 47% (0.09 eV; always guessing the measured median gives 34%), too strong in 6 of 14, with the right sign in 10 of 11 changes over 0.1 eV. Lone atoms' binding, nearly all on metals, had a median error of 26% (0.53 eV; always guessing the measured median gives 15%), too strong in 21 of 26, with the right sign in 48 of 62 changes over 0.1 eV. Whether the flat cluster of six is the lower gave the observed wetting in 50 of 59 pairs, and wrongly said 'wets' in 9 and 'does not wet' in 0, while guessing that metals alone are wetted gets 50. No nitride, silica or passivated face was among these. The search can miss a form's lowest cluster, and the slab, its mesh or a sheet's cell can be too small. A search of twice the effort from another seed, on 25 random pairs whose surface mostly stays intact, ended over 0.1 eV lower for 8 of 129 structures and as much higher for 1 (by at most 1.2 eV, or 11% of that one's binding against free atoms). It found 6 forms that the first hadn't, and missed 3. With a denser mesh (and a metal one layer thicker) or a wider sheet, the binding per atom of 12 clusters of four against free atoms moved by at most 0.09 eV (2%). Heaped less flat moved by at most 0.11 eV (10% of its mean size), but for one case whose new search missed the lowest heap, by 2.0 eV."], "members": [{"member": "3 atoms", "note": "Its own record lists doubts.", "PBEsol": 1.69, "r²SCAN+rVV10": 1.56, "RPBE": 1.37}, {"member": "4 atoms", "note": "Its own record lists doubts.", "PBEsol": 1.64, "r²SCAN+rVV10": 1.89, "RPBE": 1.58}, {"member": "5 atoms", "note": "Its own record lists doubts.", "PBEsol": 0.81, "r²SCAN+rVV10": 0.92, "RPBE": 0.81}, {"member": "6 atoms", "note": "Its own record lists doubts.", "PBEsol": 0.87, "r²SCAN+rVV10": 0.68, "RPBE": 0.7}], "agreement": {"margin": 0.05, "all methods": {"on_each_member's_sign": {"agree": 4, "disagree": 0}, "on_each_pair's_order": {"agree": 4, "disagree": 1, "too_close_to_tell": 1}}, "r²SCAN+rVV10 against PBEsol": {"on_each_member's_sign": {"agree": 4, "disagree": 0}, "on_each_pair's_order": {"agree": 4, "disagree": 1, "too_close_to_tell": 1}, "mean_difference": 0.01, "mean_absolute_difference_as_percent_of_the_mean_size": 13.6, "mean_absolute_difference_in_changes_between_members_as_percent_of_their_mean_size": 45.7}, "RPBE against PBEsol": {"on_each_member's_sign": {"agree": 4, "disagree": 0}, "on_each_pair's_order": {"agree": 4, "disagree": 1, "too_close_to_tell": 1}, "mean_difference": -0.137, "mean_absolute_difference_as_percent_of_the_mean_size": 11.0, "mean_absolute_difference_in_changes_between_members_as_percent_of_their_mean_size": 31.4}}}]}